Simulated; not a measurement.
{"formula": "Ca6Ag2Al", "space_group": "Immm", "property": "plasma frequency and Fermi velocity", "method": {"name": "r²SCAN", "program": "The DFT code and BoltzTraP2 26.3.1", "known_error": "In our tests on 28 metals, its plasma frequencies missed the measured ones by 13% in the median and were mostly too high, most of all in the magnets Fe and FeSn, at 1.7 and 2.6 times the measured."}, "notes": ["BoltzTraP2 interpolated the bands from 1166 irreducible k-points. The sums over the Fermi surface are at 300 K, without spin–orbit coupling. The plasma frequency is Drude's, unscreened. All electrons are taken to have one mean free path λ, which isn't calculated. Correlations that make electrons heavier are left out."], "values": {"plasma_frequency_eV": 2.4, "rms_fermi_velocity_1e5_m_per_s": 3.15, "resistivity_times_mean_free_path_1e-16_ohm_m2": 30.4, "lowest_plasma_frequency_eV": 1.68, "highest_plasma_frequency_eV": 3.15, "resistivity_times_mean_free_path_along_best_axis_1e-16_ohm_m2": 19.7, "resistivity_times_mean_free_path_along_worst_axis_1e-16_ohm_m2": 51.1}, "structure": {"cell": {"a": 9.82, "b": 10.269, "c": 11.094}, "sites": [["Ca", "8l", 0, 0.3139, 0.2457], ["Ca", "8m", 0.1962, 0, 0.1625], ["Ca", "8n", 0.2839, 0.321, 0], ["Ag", "4g", 0, 0.1786, 0], ["Ag", "4i", 0, 0, 0.3716], ["Al", "2b", 0, 0.5, 0.5], ["Al", "2d", 0.5, 0, 0.5]], "relaxed_in": "r²SCAN", "starting_structure": "a guess, made by putting other elements into a known structure and scaling its cell"}, "ground_state": {"method": "r²SCAN", "program": "dft", "energy_above_hull_meV_per_atom": 24, "magnetic_order": "none"}, "notes_on_the_results": {"notes": ["The plasma frequency is 3.15 eV along b, 2.14 along a and 1.68 along c, with a root mean square of 2.40. On their own k-mesh, these sums have 0.69 states per eV and atom at the Fermi level.", "The resistivity times λ is 19.7 × 10⁻¹⁶ Ω m² along b, 35.3 along a and 51.1 along c, with a harmonic mean of 30.4."]}, "run_times": {"this_property": ["r²SCAN single point with band energies, 9 runs (18 atoms, 96 k-points): from 7 s (bands at 27 k-points) to 3.3 min (bands at 1,166 k-points) on 16 vCPUs, summing to 11 min.", "BoltzTraP2, band interpolation and Boltzmann transport, 5 runs (18 atoms): from 2 s (10 bands, 27 irreducible k-points) to 8 s (11 bands, 1,166 irreducible k-points) on 4 vCPUs (AMD EPYC), summing to 17 s.", "Together these used 3.0 vCPU-hours."]}}